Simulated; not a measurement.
{"reaction": "Ru(CO)4 + HI → RuHI(CO)4", "what": "Oxidative addition in the gas: the metal inserts into the I–H bond of HI.", "about": "One reaction of two uncharged molecules in the gas. The first is a precursor for atomic layer or chemical vapour deposition, a fragment of one or the product of its earlier exchanges, and the other a co-reactant, etchant, by-product or radical that it may meet. Such reactions run where doses overlap, and are only analogues of those on a surface. The reaction was listed by rule, so the same pair may react faster in another way, and its molecules may never have been made. Each is taken as a monomer, though some, such as BH3 and many of Al's, dimerise. Formulas show which atoms are joined, and no multiple bonds.", "method": {"program": "PySCF 2.15.1, in Gaussian basis sets with density fitting. Elements beyond Kr have scalar-relativistic core potentials, and lighter ones no relativity.", "search": "The learned potential OrbMol-v2 searched each molecule's shapes, conformers and spins. It sought the path from random guesses with the bonds half made, and by drawing the free molecules together, and followed each saddle down on both sides. Isomers of one complex are taken to interconvert freely.", "structures": "The lowest few forms of each molecule and the lowest path's saddles were relaxed in ωB97X-D3(BJ), in def2-TZVP with def2-SVP on C and H. So were that path's intermediates, and the reactants' complex and the deepest one where the potential binds them by over 34 kJ/mol, in one whole spin. That functional also gave the harmonic vibrations (by finite differences), the dipoles, the Mayer bond orders and the Hirshfeld charges, whose free atoms are spherical, spin-restricted Hartree–Fock ones. A structure that is marked as repeated is ωB97X-V's instead, as are its vibrations.", "energies": "Single points on those structures in def2-TZVPD, with no counterpoise correction. ωB97M-V is the main method, and each molecule has the spin that is lowest in it. Open shells are unrestricted, and so is a singlet saddle, pair's complex or molecule with a partly filled d shell, where ωB97X-D3(BJ) finds that lower. Those states were tested for stability only in that functional, from which the others start. The d⁰ molecules of Cr, Ru and Os were tested too, unless a doubt says otherwise, but are taken as open shells only where all four functionals prefer that by 8 kJ/mol or more, since exact exchange favours it. Other singlet molecules are restricted and untested. r²SCAN has no exact exchange, and usually puts barriers too low. Spin–orbit coupling is left out, but for the levels of free O, OH and halogen atoms, which are from separate first-order PBE0 runs in our DFT code.", "CCSD(T)": "On restricted Hartree–Fock orbitals with a frozen core, in def2-TZVPP, plus MP2's change on going to def2-QZVPP. It isn't extrapolated to a complete basis. Transition metals' outer s and p shells, and the d shells of Ga to Br and In to I, are correlated in these valence bases with no counterpoise correction, which overbinds their saddles and complexes (by up to 26 kJ/mol, or 39%, in a few tests in MP2).", "thermal_terms": "Ideal gases at 1 bar, of rigid rotors with unscaled harmonic vibrations, each in one conformer. The entropy of modes under about 100 cm⁻¹ is damped by Grimme's formula. All the methods share these terms.", "rates": "Transition-state theory from the free reactants over each saddle, with Eckart's tunnelling. That is in series with their meeting, as hard spheres 5 Å across, and with the products' parting, by detailed balance with such a meeting (or for a single product, with its falling apart at kT/h). They're forward rates, in the limit of high pressure, with any complex in a steady state. An error of 10 kJ/mol changes one eightfold at 300 °C. The shared entropies' error can be tenfold too, and isn't in the spread."}, "known_errors": ["Against measurements on small molecules, ωB97M-V missed three of our five marks. Its reaction enthalpies are off by 7 kJ/mol on average (8%) in 27 cases with no transition metal, which passed, and by 20 (24%) in 14 with one, which missed. Its 16 rates of abstraction are off threefold on average, which passed. Its 12 other rates are off twentyfold, and their changes between like cases by 106%, which missed. The worst are its only two of transition metals: Ti(NMe2)4 with NH3 is ten million times too slow, for no known reason, and Fe(CO)4 with H2, which changes spin, 20,000 times too fast. Its 20 activation energies are off by 7 kJ/mol (42%), which missed. In that order CCSD(T), which lacks that Ti case, is off by 6%, 16%, elevenfold, eightfold and 21%. Four more cases have no calculated rate. Nearly all the rates are of silanes and germanes, and none is of Mo, W, Ru, Rh or Ir, nor of an exchange between centres, a silylation, an addition to an oxo or a transfer of O.", "In 47 random cases with a rate, most of them small, a separate search from other random starts gave one over ten times higher in 1 (2%), by 300,000 times, and over ten times lower in 2.", "DFT refines only the potential's lowest saddle for a stage, unless that fails. "], "molecules": {"Ru(CO)4": {"spin": "singlet", "charges_e": ["Ru +0.13"], "dipole_D": 1.3, "symmetry_number": 2}, "HI": {"spin": "singlet", "reacting_bonds": ["I–H 1.61 Å, order 0.99"], "charges_e": ["I -0.06"], "dipole_D": 0.51, "symmetry_number": 1}, "RuHI(CO)4": {"spin": "singlet", "reacting_bonds": ["Ru–I 2.69 Å, order 0.81", "Ru–H 1.61 Å, order 0.84"], "charges_e": ["Ru +0.21"], "dipole_D": 3.87, "symmetry_number": 1}}, "the_parted_bond_in_the_product": "I–H 3.05 Å, order 0.00", "reaction_enthalpy_at_298_K_kJ_mol": {"ωB97M-V": -191.3, "PW6B95-D3(BJ)": -165.8, "PBE0-D3(BJ)": -172.2, "r²SCAN-D4": -168.6, "CCSD(T)": -184.2, "range": "25.5 kJ/mol, 14% of their mean size", "signs": "agree"}, "of_which_zero_point_kJ_mol": 12.8, "reaction_entropy_at_298_K_J_mol_K": -153.6, "ωB97M-V_reaction_free_energy_at_1_bar_kJ_mol": {"100 °C": -133.7, "200 °C": -117.9, "300 °C": -102.2, "400 °C": -86.5}, "paths": [{"whole_spin": "singlet", "tries": 64, "path": "The lowest found. A lower one may exist.", "stages": [{"repeated": "So it was repeated in ωB97X-V, which gave any structure and vibrations here.", "no_barrier": "On the potential the free reactants can fall together into the product with no barrier. ωB97X-V single points at 22 places on that approach, from +12 to -203 kJ/mol over those molecules in their lowest spins (with the zero of the first run), show none over 4 kJ/mol, though one between two of them wouldn't show, and that functional and basis tend to bind more than ωB97M-V does."}], "lowest_complexes_found": [{"what": "the reactants' complex", "enthalpy_over_the_free_reactants_at_298_K_kJ_mol": {"ωB97M-V": -52.2, "PW6B95-D3(BJ)": -44.0, "PBE0-D3(BJ)": -54.1, "r²SCAN-D4": -48.5, "range": "10.1 kJ/mol, 20% of their mean size", "signs": "agree"}, "entropy_at_298_K_J_mol_K": -137.8, "parting": ["I–H 1.62 Å, order 0.94"], "forming": ["Ru–I 2.70 Å, order 0.62", "Ru–H 3.50 Å, order 0.00"], "charge_on_the_first_reactants_atoms_e": -0.16}]}], "rates": {"no_saddle": "The methods enter only by the reaction's free energy, so their agreement says nothing of the rate's error.", "°C": [100, 200, 300, 400], "log10_rate_constant_cm3_per_molecule_and_s": {"hard spheres": [-9.6, -9.6, -9.5, -9.5]}, "ωB97M-V_log10_chance_per_collision": [0.0, 0.0, 0.0, 0.0], "ωB97M-V_limited_at_300_°C_by": "the reactants' meeting, so this is only a ceiling, and the need to line up can make the real rate far lower"}, "doubts": ["A single product has to lose its energy in collisions, so at a reactor's low pressure the rate can be far lower, or the product may fall apart in another way."], "run_times": ["search over shapes, conformers and spins, with the learned potential OrbMol-v2, 3 runs (2 to 11 atoms): 7 to 49 s each on 4 vCPUs (AMD EPYC, Intel Xeon).", "ωB97X-D3(BJ) relaxations and vibrations, and single points in four functionals, in PySCF, 2 runs (9 to 11 atoms): 677 to 2,222 s each on 8 vCPUs (AMD EPYC).", "ωB97X-D3(BJ) relaxations and vibrations, and single points in four functionals, in PySCF (2 atoms): 11 s on 4 vCPUs (AMD EPYC).", "search for a reaction's path, with the learned potential OrbMol-v2 (11 atoms): 168 s on 16 vCPUs (Intel Xeon).", "ωB97X-D3(BJ) single points along a path, and a saddle search from its top, in PySCF (11 atoms): 6,566 s on 8 vCPUs (Intel Xeon).", "ωB97X-V single points along a path, in PySCF (11 atoms): 920 s on 32 vCPUs (AMD EPYC).", "ωB97X-D3(BJ) relaxation of a complex, its vibrations, and single points in four functionals, in PySCF (11 atoms): 1,267 s on 8 vCPUs (AMD EPYC).", "CCSD(T) in a triple-zeta basis, and MP2 in that and a quadruple-zeta one, in PySCF (9 atoms): 1,792 s on 16 vCPUs (AMD EPYC).", "CCSD(T) in a triple-zeta basis, and MP2 in that and a quadruple-zeta one, in PySCF (2 atoms): 5 s on 4 vCPUs (AMD EPYC).", "CCSD(T) in a triple-zeta basis, and MP2 in that and a quadruple-zeta one, in PySCF (11 atoms): 3,067 s on 32 vCPUs (AMD EPYC)."]}